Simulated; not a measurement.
{"series": "The cleavage of B2 crystals on (1 1 0), with O between sites, 1 in 4 cells", "what_changes": "the crystal", "about": "These values are gathered from the members' own records, and the series may have further members that aren't given here. A pair of members is compared in the methods that have both. The methods disagree on it if two put it in opposite orders, each by more than any stated margin, and it's otherwise too close to tell if one is within that margin. Signs are counted likewise. A percentage is null where the mean size is within the margin. Agreement between methods doesn't show that they're right.", "quantities": [{"quantity": "the change in the relaxed work of separation, in eV for each guest", "methods_and_checks": ["The work of separation is the energy to part the crystal at a cut, per unit area, and so is the sum of the two new faces' energies. The rigid one moves the two sides apart with no atom relaxed, and the traction is its slope with the opening. The relaxed work's change for each guest is the guest's energy on the new face less that in the crystal, which is the segregation energy in Rice and Wang's theory of embrittlement. A negative one weakens the crystal. The number of guests is fixed, as in a fast fracture, and every cell is neutral. r²SCAN relaxed a member in VASP 6.6.1 (a patched build), and any other functional is a single point on its structures, strained to its own lattice but for HSE06 and r²SCAN+rVV10. Values of this sort haven't been checked against measurements."], "members": [{"member": "NiAl", "r2SCAN": -2.69, "PBEsol": -2.61, "RPBE": -2.57, "r2SCAN+rVV10": -2.65}, {"member": "RuAl", "note": "From either of two starts, a single point for PBEsol's value kept under half the moments of the state that it repeats, so it may be another magnetic state's. From either of two starts, a single point for RPBE's value kept under half the moments of the state that it repeats, so it may be another magnetic state's. r²SCAN gave the host's atoms at the faces moments of up to 0.49 μB, though the crystal isn't a magnet. It tends to overstate metals' magnetism.", "r2SCAN": -2.16, "PBEsol": -2.32, "RPBE": -2.39, "r2SCAN+rVV10": -2.13}], "agreement": {"margin": 0.03, "all methods": {"on_each_member's_sign": {"agree": 2, "disagree": 0}, "on_each_pair's_order": {"agree": 1, "disagree": 0}}, "PBEsol against r2SCAN": {"on_each_member's_sign": {"agree": 2, "disagree": 0}, "on_each_pair's_order": {"agree": 1, "disagree": 0}, "mean_difference": -0.04, "mean_absolute_difference_as_percent_of_the_mean_size": 4.9, "mean_absolute_difference_in_changes_between_members_as_percent_of_their_mean_size": 45.3}, "RPBE against r2SCAN": {"on_each_member's_sign": {"agree": 2, "disagree": 0}, "on_each_pair's_order": {"agree": 1, "disagree": 0}, "mean_difference": -0.055, "mean_absolute_difference_as_percent_of_the_mean_size": 7.2, "mean_absolute_difference_in_changes_between_members_as_percent_of_their_mean_size": 66.0}, "r2SCAN+rVV10 against r2SCAN": {"on_each_member's_sign": {"agree": 2, "disagree": 0}, "on_each_pair's_order": {"agree": 1, "disagree": 0}, "mean_difference": 0.035, "mean_absolute_difference_as_percent_of_the_mean_size": 1.4, "mean_absolute_difference_in_changes_between_members_as_percent_of_their_mean_size": 1.9}}}, {"quantity": "the change in the peak of the rigid traction, in per cent", "methods_and_checks": ["The work of separation is the energy to part the crystal at a cut, per unit area, and so is the sum of the two new faces' energies. The rigid one moves the two sides apart with no atom relaxed, and the traction is its slope with the opening. The relaxed work's change for each guest is the guest's energy on the new face less that in the crystal, which is the segregation energy in Rice and Wang's theory of embrittlement. A negative one weakens the crystal. The number of guests is fixed, as in a fast fracture, and every cell is neutral. r²SCAN relaxed a member in VASP 6.6.1 (a patched build), and any other functional is a single point on its structures, strained to its own lattice but for HSE06 and r²SCAN+rVV10. Values of this sort haven't been checked against measurements."], "members": [{"member": "NiAl", "r2SCAN": -4.4, "PBEsol": -4.8, "RPBE": -6.0, "r2SCAN+rVV10": -4.0}, {"member": "RuAl", "note": "From either of two starts, a single point for PBEsol's value kept under half the moments of the state that it repeats, so it may be another magnetic state's. From either of two starts, a single point for RPBE's value kept under half the moments of the state that it repeats, so it may be another magnetic state's. r²SCAN gave the host's atoms at the faces moments of up to 0.49 μB, though the crystal isn't a magnet. It tends to overstate metals' magnetism.", "r2SCAN": -3.9, "PBEsol": -3.1, "RPBE": -5.2, "r2SCAN+rVV10": -3.4}], "agreement": {"margin": 1.0, "all methods": {"on_each_member's_sign": {"agree": 2, "disagree": 0}, "on_each_pair's_order": {"agree": 0, "disagree": 0, "too_close_to_tell": 1}}, "PBEsol against r2SCAN": {"on_each_member's_sign": {"agree": 2, "disagree": 0}, "on_each_pair's_order": {"agree": 0, "disagree": 0, "too_close_to_tell": 1}, "mean_difference": 0.2, "mean_absolute_difference_as_percent_of_the_mean_size": 14.5, "mean_absolute_difference_in_changes_between_members_as_percent_of_their_mean_size": null}, "RPBE against r2SCAN": {"on_each_member's_sign": {"agree": 2, "disagree": 0}, "on_each_pair's_order": {"agree": 0, "disagree": 0, "too_close_to_tell": 1}, "mean_difference": -1.45, "mean_absolute_difference_as_percent_of_the_mean_size": 34.9, "mean_absolute_difference_in_changes_between_members_as_percent_of_their_mean_size": null}, "r2SCAN+rVV10 against r2SCAN": {"on_each_member's_sign": {"agree": 2, "disagree": 0}, "on_each_pair's_order": {"agree": 0, "disagree": 0, "too_close_to_tell": 1}, "mean_difference": 0.45, "mean_absolute_difference_as_percent_of_the_mean_size": 10.8, "mean_absolute_difference_in_changes_between_members_as_percent_of_their_mean_size": null}}}]}